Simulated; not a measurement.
{"series": "O replaced by 2 Br, on bare rutile SnO₂(110)", "what_changes": "the coverage", "about": "These values are gathered from the members' own records, and the series may have further members that aren't given here. A pair of members is compared in the methods that have both. The methods disagree on it if two put it in opposite orders, each by more than any stated margin, and it's otherwise too close to tell if one is within that margin. Signs are counted likewise. A percentage is null where the mean size is within the margin. Agreement between methods doesn't show that they're right.", "quantities": [{"quantity": "the mean energy of O(surface) + 2 HBr(g) → 2 Br(surface) + H₂O(g), in eV", "methods_and_checks": ["r²SCAN+rVV10, on the lowest structures that a search on learned potentials and DFT's relaxations found. A mean or a change counts from the starting surface. RPBE, rev-vdW-DF2 and HSE06 are single points on the r²SCAN+rVV10 structures and lattice, and of those only rev-vdW-DF2 has dispersion. The cell keeps the untreated lattice, so a modified layer can be strained. Energies have no zero-point, thermal or spin–orbit terms, and none is a barrier. These values haven't been checked against measurements."], "members": [{"member": "0.8 per nm², or 1/6 for each (1×1) cell of the unreconstructed face", "note": "The added atoms lie on the surface, and break none of its back bonds.", "r²SCAN+rVV10": -2.54, "RPBE": -1.53, "rev-vdW-DF2": -2.22, "HSE06": -2.19}, {"member": "1.6 per nm², or 1/3 for each (1×1) cell of the unreconstructed face", "note": "The added atoms lie on the surface, and break none of its back bonds.", "r²SCAN+rVV10": -2.56, "RPBE": -1.54, "rev-vdW-DF2": -2.24, "HSE06": -2.2}, {"member": "2.3 per nm², or 1/2 for each (1×1) cell of the unreconstructed face", "note": "The added atoms lie on the surface, and break none of its back bonds.", "r²SCAN+rVV10": -2.49, "RPBE": -1.41, "rev-vdW-DF2": -2.16, "HSE06": -2.11}, {"member": "3.1 per nm², or 2/3 for each (1×1) cell of the unreconstructed face", "note": "The added atoms lie on the surface, and break none of its back bonds.", "r²SCAN+rVV10": -2.22, "RPBE": -1.12, "rev-vdW-DF2": -1.92, "HSE06": -1.82}, {"member": "4.7 per nm², or 1 for each (1×1) cell of the unreconstructed face", "note": "The added atoms lie on the surface, and break none of its back bonds. Its own record lists a doubt.", "r²SCAN+rVV10": -1.59, "RPBE": -0.44, "rev-vdW-DF2": -1.37, "HSE06": -1.16}, {"member": "7.0 per nm², or 3/2 for each (1×1) cell of the unreconstructed face", "note": "Back bonds broken in the cell, besides those of the atoms that were exchanged: 20. Added atoms that lie beneath a neighbour: 2. Atoms other than H, N, O, S and halogens that lie over 1.2 Å from the starting places that they best match: 11 Sn (up to 6.4 Å; 5 lifted by over 1.5 Å, and at most 5.1). With so many moved, another matching of the atoms could give far fewer broken and new bonds. New bonds among the surface's own atoms: 10 Sn–O.", "r²SCAN+rVV10": -0.72, "RPBE": -0.71, "rev-vdW-DF2": -0.81, "HSE06": -0.72}], "agreement": {"margin": 0.03, "all methods": {"on_each_member's_sign": {"agree": 6, "disagree": 0}, "on_each_pair's_order": {"agree": 13, "disagree": 1, "too_close_to_tell": 1}}, "RPBE against r²SCAN+rVV10": {"on_each_member's_sign": {"agree": 6, "disagree": 0}, "on_each_pair's_order": {"agree": 13, "disagree": 1, "too_close_to_tell": 1}, "mean_difference": 0.895, "mean_absolute_difference_as_percent_of_the_mean_size": 44.3, "mean_absolute_difference_in_changes_between_members_as_percent_of_their_mean_size": 48.9}, "rev-vdW-DF2 against r²SCAN+rVV10": {"on_each_member's_sign": {"agree": 6, "disagree": 0}, "on_each_pair's_order": {"agree": 14, "disagree": 0, "too_close_to_tell": 1}, "mean_difference": 0.233, "mean_absolute_difference_as_percent_of_the_mean_size": 13.0, "mean_absolute_difference_in_changes_between_members_as_percent_of_their_mean_size": 19.6}, "HSE06 against r²SCAN+rVV10": {"on_each_member's_sign": {"agree": 6, "disagree": 0}, "on_each_pair's_order": {"agree": 14, "disagree": 0, "too_close_to_tell": 1}, "mean_difference": 0.32, "mean_absolute_difference_as_percent_of_the_mean_size": 15.8, "mean_absolute_difference_in_changes_between_members_as_percent_of_their_mean_size": 18.8}}}, {"quantity": "the rise of the vacuum level over the slab's inside, in eV", "methods_and_checks": [{"for": ["0.8 per nm², or 1/6 for each (1×1) cell of the unreconstructed face", "1.6 per nm², or 1/3 for each (1×1) cell of the unreconstructed face", "2.3 per nm², or 1/2 for each (1×1) cell of the unreconstructed face", "3.1 per nm², or 2/3 for each (1×1) cell of the unreconstructed face", "4.7 per nm², or 1 for each (1×1) cell of the unreconstructed face"], "about": "r²SCAN+rVV10, on the lowest structures that a search on learned potentials and DFT's relaxations found. A mean or a change counts from the starting surface. RPBE, rev-vdW-DF2 and HSE06 are single points on the r²SCAN+rVV10 structures and lattice, and of those only rev-vdW-DF2 has dispersion. The cell keeps the untreated lattice, so a modified layer can be strained. Energies have no zero-point, thermal or spin–orbit terms, and none is a barrier. These values haven't been checked against measurements."}, {"for": ["7.0 per nm², or 3/2 for each (1×1) cell of the unreconstructed face"], "about": "r²SCAN+rVV10, on the lowest structures that a search on learned potentials and DFT's relaxations found. A mean or a change counts from the starting surface. RPBE, rev-vdW-DF2 and HSE06 are single points on the r²SCAN+rVV10 structures and lattice, and of those only rev-vdW-DF2 has dispersion. The cell keeps the untreated lattice, so a modified layer can be strained. Energies have no zero-point, thermal or spin–orbit terms, and none is a barrier. These values haven't been checked against measurements. A rebuilt layer's shift of levels depends on the structure that its search ended in, which all the methods share. In 76 such layers a second search moved it by a mean 22% (0.24 eV) in r²SCAN+rVV10, and by up to 2 eV, with a change of sign. It moved 78 plain overlayers' shifts by a mean 4%, and seven of those by 0.05 to 0.5 eV."}], "members": [{"member": "0.8 per nm², or 1/6 for each (1×1) cell of the unreconstructed face", "r²SCAN+rVV10": 0.07, "RPBE": 0.09, "rev-vdW-DF2": 0.04, "HSE06": 0.06}, {"member": "1.6 per nm², or 1/3 for each (1×1) cell of the unreconstructed face", "r²SCAN+rVV10": 0.11, "RPBE": 0.15, "rev-vdW-DF2": 0.06, "HSE06": 0.09}, {"member": "2.3 per nm², or 1/2 for each (1×1) cell of the unreconstructed face", "r²SCAN+rVV10": 0.1, "RPBE": 0.15, "rev-vdW-DF2": 0.03, "HSE06": 0.06}, {"member": "3.1 per nm², or 2/3 for each (1×1) cell of the unreconstructed face", "r²SCAN+rVV10": 0.04, "RPBE": 0.09, "rev-vdW-DF2": -0.03, "HSE06": 0.0}, {"member": "4.7 per nm², or 1 for each (1×1) cell of the unreconstructed face", "note": "Its own record lists a doubt.", "r²SCAN+rVV10": -0.69, "RPBE": -0.76, "rev-vdW-DF2": -1.0, "HSE06": -0.77}, {"member": "7.0 per nm², or 3/2 for each (1×1) cell of the unreconstructed face", "r²SCAN+rVV10": -0.06, "RPBE": -0.02, "rev-vdW-DF2": -0.17, "HSE06": -0.07}], "agreement": {"margin": 0.03, "all methods": {"on_each_member's_sign": {"agree": 3, "disagree": 0, "too_close_to_tell": 3}, "on_each_pair's_order": {"agree": 11, "disagree": 0, "too_close_to_tell": 4}}, "RPBE against r²SCAN+rVV10": {"on_each_member's_sign": {"agree": 5, "disagree": 0, "too_close_to_tell": 1}, "on_each_pair's_order": {"agree": 12, "disagree": 0, "too_close_to_tell": 3}, "mean_difference": 0.0217, "mean_absolute_difference_as_percent_of_the_mean_size": 25.2, "mean_absolute_difference_in_changes_between_members_as_percent_of_their_mean_size": 15.3}, "rev-vdW-DF2 against r²SCAN+rVV10": {"on_each_member's_sign": {"agree": 4, "disagree": 0, "too_close_to_tell": 2}, "on_each_pair's_order": {"agree": 11, "disagree": 0, "too_close_to_tell": 4}, "mean_difference": -0.107, "mean_absolute_difference_as_percent_of_the_mean_size": 59.8, "mean_absolute_difference_in_changes_between_members_as_percent_of_their_mean_size": 35.0}, "HSE06 against r²SCAN+rVV10": {"on_each_member's_sign": {"agree": 5, "disagree": 0, "too_close_to_tell": 1}, "on_each_pair's_order": {"agree": 11, "disagree": 0, "too_close_to_tell": 4}, "mean_difference": -0.0333, "mean_absolute_difference_as_percent_of_the_mean_size": 18.7, "mean_absolute_difference_in_changes_between_members_as_percent_of_their_mean_size": 10.2}}}, {"quantity": "the energy to take off SnBr₄(g), in eV", "methods_and_checks": ["r²SCAN+rVV10. Each value is one local removal from the lowest structure that a search found, with ligands from within 5 Å. What stays behind was only relaxed, so a value is an upper bound, and can jump by several eV between members with the atom that was within reach and how well its hole heals. All the methods share those structures, so their agreement doesn't make such a jump a trend in etching. None has been checked against a measurement. RPBE, rev-vdW-DF2 and HSE06 are single points on the r²SCAN+rVV10 structures and lattice, and of those only rev-vdW-DF2 has dispersion. The cell keeps the untreated lattice, so a modified layer can be strained. Energies have no zero-point, thermal or spin–orbit terms, and none is a barrier."], "members": [{"member": "2.3 per nm², or 1/2 for each (1×1) cell of the unreconstructed face", "note": "Bonds cut: 5 Sn–O and 6 Sn–Br. It had 1 of its 4 ligands, and took 3 from other atoms.", "r²SCAN+rVV10": 8.72, "RPBE": 3.94, "rev-vdW-DF2": 7.13, "HSE06": 6.79}, {"member": "3.1 per nm², or 2/3 for each (1×1) cell of the unreconstructed face", "note": "Bonds cut: 4 Sn–O and 4 Sn–Br. It had 2 of its 4 ligands, and took 2 from other atoms.", "r²SCAN+rVV10": 4.49, "RPBE": 0.24, "rev-vdW-DF2": 3.32, "HSE06": 2.55}, {"member": "4.7 per nm², or 1 for each (1×1) cell of the unreconstructed face", "note": "Bonds cut: 4 Sn–Br and 4 Sn–O. It had 2 of its 4 ligands, and took 2 from other atoms. Its own record lists a doubt.", "r²SCAN+rVV10": 2.38, "RPBE": -2.3, "rev-vdW-DF2": 1.49, "HSE06": 0.26}, {"member": "7.0 per nm², or 3/2 for each (1×1) cell of the unreconstructed face", "note": "Bonds cut: 1 Sn–O and 1 Sn–Br. It had 3 of its 4 ligands, and took 1 from other atoms.", "r²SCAN+rVV10": 1.35, "RPBE": 0.33, "rev-vdW-DF2": 1.19, "HSE06": 0.79}], "agreement": {"margin": 0.03, "all methods": {"on_each_member's_sign": {"agree": 3, "disagree": 1}, "on_each_pair's_order": {"agree": 4, "disagree": 2}}, "RPBE against r²SCAN+rVV10": {"on_each_member's_sign": {"agree": 3, "disagree": 1}, "on_each_pair's_order": {"agree": 4, "disagree": 2}, "mean_difference": -3.68, "mean_absolute_difference_as_percent_of_the_mean_size": 87.0, "mean_absolute_difference_in_changes_between_members_as_percent_of_their_mean_size": 48.3}, "rev-vdW-DF2 against r²SCAN+rVV10": {"on_each_member's_sign": {"agree": 4, "disagree": 0}, "on_each_pair's_order": {"agree": 6, "disagree": 0}, "mean_difference": -0.953, "mean_absolute_difference_as_percent_of_the_mean_size": 22.5, "mean_absolute_difference_in_changes_between_members_as_percent_of_their_mean_size": 18.9}, "HSE06 against r²SCAN+rVV10": {"on_each_member's_sign": {"agree": 4, "disagree": 0}, "on_each_pair's_order": {"agree": 5, "disagree": 1}, "mean_difference": -1.64, "mean_absolute_difference_as_percent_of_the_mean_size": 38.7, "mean_absolute_difference_in_changes_between_members_as_percent_of_their_mean_size": 19.4}}}]}